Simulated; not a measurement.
{"formula": "Nb12Ga3Si", "space_group": "Pmmm", "property": "plasma frequency and Fermi velocity", "method": {"name": "r²SCAN", "program": "The DFT code and BoltzTraP2 26.3.1", "known_error": "In our tests on 28 metals, its plasma frequencies missed the measured ones by 13% in the median and were mostly too high, most of all in the magnets Fe and FeSn, at 1.7 and 2.6 times the measured."}, "notes": ["BoltzTraP2 interpolated the bands from 16913 irreducible k-points. The sums over the Fermi surface are at 300 K, without spin–orbit coupling. The plasma frequency is Drude's, unscreened. All electrons are taken to have one mean free path λ, which isn't calculated. Correlations that make electrons heavier are left out."], "structure": {"cell": {"a": 5.144, "b": 5.142, "c": 10.304}, "sites": [["Nb", "2i", 0.2488, 0, 0], ["Nb", "2j", 0.2558, 0, 0.5], ["Nb", "2r", 0, 0.5, 0.124], ["Nb", "2r", 0, 0.5, 0.3778], ["Nb", "4v", 0.5, 0.2537, 0.2544], ["Ga", "1f", 0.5, 0.5, 0], ["Ga", "2q", 0, 0, 0.2502], ["Si", "1h", 0.5, 0.5, 0.5]], "relaxed_in": "r²SCAN", "starting_structure": "a guess, made by putting other elements into a known structure and scaling its cell"}, "values": {"plasma_frequency_eV": 3.53, "rms_fermi_velocity_1e5_m_per_s": 2.39, "resistivity_times_mean_free_path_1e-16_ohm_m2": 10.5, "lowest_plasma_frequency_eV": 3.48, "highest_plasma_frequency_eV": 3.62, "resistivity_times_mean_free_path_along_best_axis_1e-16_ohm_m2": 10.1, "resistivity_times_mean_free_path_along_worst_axis_1e-16_ohm_m2": 11.0}, "ground_state": {"method": "r²SCAN", "program": "dft", "energy_above_hull_meV_per_atom": 63, "magnetic_order": "none"}, "notes_on_the_results": {"notes": ["The plasma frequency is 3.62 eV along a, 3.49 along c and 3.48 along b, with a root mean square of 3.53. On their own k-mesh, these sums have 1.43 states per eV and atom at the Fermi level.", "The resistivity times λ is 10.1 × 10⁻¹⁶ Ω m² along a, 10.4 along c and 11.0 along b, with a harmonic mean of 10.5."]}, "run_times": {"this_property": ["r²SCAN single point with band energies, 37 runs (16 atoms, 180 k-points): from 10 s (bands at 64 k-points) to 2.6 min (bands at 995 k-points) on 16 vCPUs, summing to 33 min.", "BoltzTraP2, band interpolation and Boltzmann transport, 5 runs (16 atoms): from 5 s (14 bands, 64 irreducible k-points) to 49 s (15 bands, 2,347 irreducible k-points) on 4 vCPUs (AMD EPYC), summing to 76 s.", "BoltzTraP2, band interpolation and Boltzmann transport, 2 runs (16 atoms, 15 bands): 2.5 min (6,318 irreducible k-points) and 23 min (16,913 irreducible k-points) on 32 vCPUs.", "Together these used 23 vCPU-hours."]}}